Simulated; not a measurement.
{"formula": "BaAuSeF", "space_group": "Cmme", "property": "band gap", "method": {"name": "HSE06, without phonons or spin–orbit coupling, but for the values that name the coupling", "program": "dft", "known_error": "In our tests on 150 semiconductors to which it gave 1 to 4 eV, HSE06 missed the measured gap by 0.3 eV on average, and was up to about 1 eV too narrow in ionic ones."}, "notes": ["HSE06's band edges were sought on its k-mesh, at points where the ground state's bands lie at or near their edges, and where its own levels pointed to a narrower gap. So a place that symmetry doesn't fix is usually taken from those bands, and is only rough.", "The change that spin–orbit coupling makes to the gap is from HSE06 made self-consistent with it.", "In our tests on 16 gaps under 4 eV, HSE06 with the coupling was 0.2 eV narrower than measured on average, and it can be 1 eV narrower in an ionic crystal.", "Coordinates of k are in the reciprocal axes of the conventional cell."], "structure": {"cell": {"a": 6.34, "b": 6.42, "c": 9.298}, "sites": [["Ba", "4g", 0, 0.25, 0.3456], ["Au", "4c", 0, 0, 0], ["Se", "4g", 0, 0.25, 0.7991], ["F", "4b", 0.25, 0, 0.5]], "relaxed_in": "r²SCAN", "starting_structure": "a guess, made by putting other elements into another crystal's structure, and relaxing or resizing it with learned potentials"}, "values": {"band_gap_eV": 2.39, "gap_type": "indirect, but nearly direct", "valence_top_at": "zone-boundary point k = (0, 0, 0.5)", "conduction_bottom_at": "Γ", "least_direct_gap_eV": 2.4, "least_direct_gap_at": "near k = (0, 0, 0.11)", "band_gap_with_spin_orbit_eV": 2.22, "least_direct_gap_with_spin_orbit_eV": 2.24}, "ground_state": {"method": "r²SCAN", "program": "dft", "energy_above_hull_meV_per_atom": 0, "band_gap_eV": 1.99, "band_gap_with_spin_orbit_eV": 1.82, "magnetic_order": "none"}, "run_times": {"this_property": ["HSE06 single point with band energies, 2 runs (8 atoms): 13 s (18 k-points, bands at 2 k-points) and 28 s (75 k-points, bands at 5 k-points) on 16 vCPUs (AMD EPYC).", "HSE06+SOC single point with band energies (8 atoms, 18 k-points, bands at 2 k-points): 81 s on 16 vCPUs (AMD EPYC).", "Together these used 33 vCPU-minutes."]}}